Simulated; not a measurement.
{"material": "P-6m2 ZrTe(10-10) on F-43m ZrCoBi(100)", "family": "metals on semiconductors and insulators", "design": {"substrate": "ZrCoBi", "film": "ZrTe", "fit": 1}, "method": "One abrupt interface between two stoichiometric slabs in vacuum, at 0 K, with the film strained to the substrate. Indices are on the axes of each space group's standard setting. Each crystal was relaxed beforehand in r²SCAN+rVV10 in VASP. The learned potential PET-MAD ranked its faces and endings, and with D3 chose the arrangement, and but for magnetic metals and some other magnets set the film's thinning and inner displacements and each slab's far face, which DFT holds as they are. r²SCAN+rVV10 in our DFT code (PAW, 480 eV, dipole correction) relaxed up to 6 Å on each side of the interface, and the same atoms of each slab alone, for up to three pairs of endings. The values are those of the pair with the highest work of separation less the cost of its two cuts, which is the potential's less what the bare slabs gain in DFT. Band edges are those of the unstrained bulk crystals in HSE06, plus any spin–orbit shift from r²SCAN in VASP, lined up by the atoms' potentials in each slab's middle, and followed to the interface along any field there.", "check_against_measurements": {"summary": "The barriers were compared with published measurements on 249 pairs, whatever face was measured and with a pair's two barriers related by its measured gap, and were 0.45 eV off for electrons and 0.53 for holes (root mean square), with the largest misses on wide gaps. Their differences between two substrates under one metal beat predicting none, though for electrons only narrowly without the gaps of over 5 eV, but those between two metals on one substrate didn't: they were 0.44 eV off against 0.38, though 70% of those measured at 0.2 eV or more had the right sign. The works were compared with those of 62 pairs, mostly from liquid drops on ceramics or glass and then raised by 28% (the median by which the solid metals' calculated surface energies exceed their liquids' measured surface tensions), and were 0.76 J/m² too high on average, most of all on nitrides, SiC and diamond, and their differences were worse than predicting none (1.04 against 0.54 J/m²). The dipole is unchecked. Where two metals' barriers were calculated to differ by 0.65 eV or more, the measured difference was typically a third of that, so a ranking of metals is the calculation's, and may not hold in real contacts. The 25 electron barriers that were calculated at 0.6 eV or less, with 1.5 eV or more for holes, were 0.5 eV too low on average. About a fifth of the library was added after this comparison: most of its magnets, ordered alloys and semimetals, every crystal of over 24 atoms, and those with Pr, Nd or a noble gas. Eleven electron barriers with those metals, seven of them Cr's, were then 0.77 eV off, or 0.43 without Cr on BN, which was 2.2 eV too low. Three more were stopped unfinished.", "properties": {"electron barrier": {"bar": "missed, with an error in a change of substrate of 0.63 eV, against a bar of 0.40 and 1.31 for predicting no change", "least_change_taken_as_resolved": "0.65 eV"}, "hole barrier": {"bar": "missed, with an error in a change of substrate of 0.80 eV, against a bar of 0.40 and 1.71 for predicting no change", "least_change_taken_as_resolved": "0.8 eV"}}, "failed": {"a barrier's change between two metals on one substrate": "an error of 0.44 eV, against a bar of 0.40 and 0.38 for predicting no change", "work of separation": "an error in a change of 1.04 J/m², against a bar of 0.45 and 0.54 for predicting no change"}}, "known_limit": "Against measurements of liquid metals on crystals with a gap, this method's works of separation did worse than predicting no change. They are those of ideal, clean faces, and can be many times the measured ones, above all on diamond, SiC and nitrides. Our DFT code often warns that a k-mesh, which is shifted off Γ, lacks the crystal's symmetry. For 107 bulk crystals with that warning, the HSE06 gaps were within 0.1 eV of VASP's. Its effect on the slabs is untested.", "warnings": ["Nothing tests how far the two crystals would react in time, or whether this interface could be grown. Other faces, endings or oxygen contents can give very different values."], "caution": "Some of these results are doubtful; see the notes after them.", "substrate": {"formula": "ZrCoBi", "space_group": "F-43m", "lattice_lengths_A": [6.167, 6.167, 6.167], "face": "(100)", "cells_in_the_ending": 2, "outer_planes_before_relaxing": "Co, Zr₂Bi₂ at 1.5 Å", "on_the_relaxed_bare_face": "each element's outermost atom lies at a depth of 0.0 Å for Co, 1.0 Å for Bi and 1.3 Å for Zr", "hse06_gap_eV": 1.3, "r2scan_rvv10_gap_without_spin_orbit_coupling_eV": 1.14, "spin_orbit_coupling_included": true, "bare_ionisation_energy_eV": 4.37, "bare_electron_affinity_eV": 3.08}, "film": {"formula": "ZrTe", "space_group": "P-6m2", "lattice_lengths_A": [3.785, 3.785, 3.873], "face": "(10-10)", "cells_in_the_ending": 1, "outer_planes_before_relaxing": "Te, Zr at 1.1 Å", "on_the_relaxed_bare_face": "each element's outermost atom lies at a depth of 0.0 Å for Te and 1.2 Å for Zr", "note": "The lattice lengths are the unstrained crystal's, and the bare levels the strained film's.", "bare_work_function_eV": 4.65}, "fit": "5 cells of ZrTe(10-10) on 4 of ZrCoBi(100), with [1-21-6] along [01-1], in 76.1 Å² and 136 atoms; the film is strained by +3.0% and +0.7% in the plane and −1.5% along its normal", "values": {"electron_barrier_eV": 0.49, "hole_barrier_eV": 0.8, "work_of_separation_J_per_m2": 1.43, "shortest_distance_across_A": 2.49, "interface_dipole_eV": 1.08}, "standard_errors": {}, "definitions": {"electron_barrier_eV": "The substrate's conduction edge less the Fermi level.", "hole_barrier_eV": "The Fermi level less the substrate's valence edge.", "work_of_separation_J_per_m2": "The energy to part the interface into two relaxed slabs, with the film still strained.", "shortest_distance_across_A": "The shortest distance between an atom of the substrate and one of the film.", "interface_dipole_eV": "How far joining raises the film's levels against the substrate's, from where a common vacuum level puts them."}, "search": ["the learned potential PET-MAD, with D3's dispersion, relaxed 32 placings, and has a work of separation of 1.38 J/m² for this one", "ZrCoBi(100) is made neutral by a partly filled outer plane, and ends, before relaxing and in 2 cells of its face, in Co, Zr₂Bi₂ at 1.5 Å", "ZrTe ends, before relaxing and in one cell of its face, in Te, Zr at 1.1 Å"], "other_endings": [], "bonding": "shortest distance across 2.49 Å (Te–Co, the film's atom first); contacts within 1.17 times their covalent radii and 0.7 Å of both atoms' shortest: Te–Co 5.3 per nm² at 2.49–2.53 Å, Te–Zr 5.3 per nm² at 3.03–3.60 Å, Zr–Co 3.9 per nm² at 3.08–3.21 Å", "structure": {"cell_A": [[0.0, 8.722, 0.0], [-8.722, 0.0, 0.0], [0.0, 0.0, 50.4]], "symbols": "Co Zr Bi Zr Bi Co Co Zr Bi Zr Bi Co Co Zr Bi Zr Bi Co Co Zr Bi Zr Bi Co Co Zr Bi Zr Bi Co Co Zr Bi Zr Bi Co Co Zr Bi Zr Bi Co Co Zr Bi Zr Bi Co Co Zr Bi Zr Bi Co Co Zr Bi Zr Bi Co Co Zr Bi Zr Bi Co Co Zr Bi Zr Bi Co Co Zr Bi Zr Bi Co Co Zr Bi Zr Bi Co Co Zr Bi Zr Bi Co Co Zr Bi Zr Bi Co Zr Te Zr Te Zr Te Zr Te Zr Te Zr Te Zr Te Zr Te Zr Te Zr Te Zr Te Zr Te Zr Te Zr Te Zr Te Zr Te Zr Te Zr Te Zr Te Zr Te", "substrate_atoms": 96, "positions_from_the_learned_potential_A": [[-8.72, 6.55, 7.2], [-6.34, 2.19, 8.54], [-8.72, 4.16, 8.19], [-2.38, 2.19, 8.54], [-8.72, 0.21, 8.18], [-2.18, 4.37, 9.94], [-6.54, 4.37, 9.94], [-0.0, 8.72, 11.4], [-2.18, 2.19, 11.51], [-8.72, 4.37, 11.4], [-2.19, 6.55, 11.51], [-0.0, 6.54, 13.0], [0.0, 2.18, 13.0], [-6.54, 2.18, 14.54], [-0.0, 4.36, 14.54], [-2.18, 2.18, 14.54], [0.0, 0.0, 14.54], [-2.18, 4.36, 16.08], [-6.54, 4.36, 16.08], [-0.0, 0.0, 17.62], [-2.18, 2.18, 17.62], [0.0, 4.36, 17.62], [-6.54, 2.18, 17.62], [0.0, 6.54, 19.16], [0.0, 2.18, 19.16], [-6.54, 2.18, 20.71], [0.0, 4.36, 20.71], [-2.18, 2.18, 20.71], [0.0, 0.0, 20.71], [-2.18, 4.36, 22.25], [-6.54, 4.36, 22.25], [-0.0, 0.0, 23.79], [-2.18, 2.18, 23.79], [0.0, 4.36, 23.79], [-6.54, 2.18, 23.79], [0.0, 6.54, 25.33], [0.0, 2.18, 25.33], [-6.55, 2.17, 26.84], [-8.72, 4.37, 26.89], [-6.54, 6.53, 26.86], [-0.0, 8.71, 26.88], [-2.18, 4.39, 28.4], [-6.55, 4.33, 28.41], [-0.0, 8.68, 29.99], [-2.22, 2.2, 29.88], [-0.01, 4.39, 30.05], [-6.51, 2.14, 29.89], [-0.01, 2.15, 31.39], [-4.36, 2.19, 7.2], [-1.97, 6.55, 8.54], [-4.36, 8.52, 8.19], [-6.74, 6.55, 8.54], [-4.36, 4.57, 8.18], [-6.54, 0.01, 9.94], [-2.18, 0.01, 9.94], [-4.36, 4.36, 11.4], [-6.54, 6.55, 11.51], [-4.36, 0.01, 11.4], [-6.55, 2.18, 11.51], [-4.36, 2.18, 13.0], [-4.36, 6.54, 13.0], [-2.18, 6.54, 14.54], [-4.36, 0.0, 14.54], [-6.54, 6.54, 14.54], [-4.36, 4.36, 14.54], [-6.54, 0.0, 16.08], [-2.18, 0.0, 16.08], [-4.36, 4.36, 17.62], [-6.54, 6.54, 17.62], [-4.36, 0.0, 17.62], [-2.18, 6.54, 17.62], [-4.36, 2.18, 19.16], [-4.36, 6.54, 19.16], [-2.18, 6.54, 20.71], [-4.36, 0.0, 20.71], [-6.54, 6.54, 20.71], [-4.36, 4.36, 20.71], [-6.54, 0.0, 22.25], [-2.18, 0.0, 22.25], [-4.36, 4.36, 23.79], [-6.54, 6.54, 23.79], [-4.36, 0.0, 23.79], [-2.18, 6.54, 23.79], [-4.36, 2.18, 25.33], [-4.36, 6.54, 25.33], [-2.19, 6.54, 26.86], [-4.36, 0.0, 26.86], [-2.17, 2.19, 26.84], [-4.37, 4.35, 26.85], [-6.54, 8.69, 28.4], [-2.18, 0.01, 28.41], [-4.34, 4.35, 29.91], [-6.55, 6.5, 29.94], [-4.39, 8.7, 29.94], [-2.18, 6.56, 29.95], [-4.36, 6.48, 31.44], [-6.12, 1.17, 43.2], [-7.0, 7.28, 42.68], [-4.38, 2.05, 40.46], [-5.25, 8.15, 39.38], [-6.1, 1.18, 37.19], [-6.98, 7.27, 36.14], [-4.36, 2.07, 34.1], [-5.28, 8.37, 32.82], [-4.38, 6.41, 43.2], [-5.25, 3.79, 42.68], [-2.63, 7.28, 40.46], [-3.51, 4.66, 39.38], [-4.38, 6.41, 37.2], [-5.29, 3.84, 36.16], [-2.74, 7.18, 33.92], [-3.48, 4.51, 32.79], [-2.63, 2.92, 43.2], [-3.51, 0.3, 42.68], [-0.89, 3.79, 40.46], [-1.76, 1.18, 39.38], [-2.66, 2.91, 37.19], [-3.47, 0.26, 36.15], [-0.9, 3.73, 34.02], [-1.73, 1.09, 32.96], [-0.89, 8.15, 43.2], [-1.76, 5.54, 42.68], [-7.87, 0.3, 40.46], [-0.02, 6.41, 39.38], [-0.86, 8.14, 37.22], [-1.78, 5.54, 36.14], [-7.88, 0.34, 34.02], [-0.0, 6.35, 32.81], [-7.87, 4.66, 43.2], [-0.02, 2.05, 42.68], [-6.12, 5.54, 40.46], [-6.99, 2.92, 39.38], [-7.9, 4.67, 37.23], [-0.02, 2.04, 36.21], [-5.99, 5.66, 33.93], [-7.03, 3.01, 33.05]], "relaxed_positions_A": [[-8.72, 6.55, 7.2], [-6.34, 2.19, 8.54], [-8.72, 4.16, 8.19], [-2.38, 2.19, 8.54], [-8.72, 0.21, 8.18], [-2.18, 4.37, 9.94], [-6.54, 4.37, 9.94], [0.0, 8.72, 11.4], [-2.18, 2.19, 11.51], [-8.72, 4.37, 11.4], [-2.19, 6.55, 11.51], [0.0, 6.54, 13.0], [0.0, 2.18, 13.0], [-6.54, 2.18, 14.54], [0.0, 4.36, 14.54], [-2.18, 2.18, 14.54], [0.0, 0.0, 14.54], [-2.18, 4.36, 16.08], [-6.54, 4.36, 16.08], [0.0, 0.0, 17.62], [-2.18, 2.18, 17.62], [0.0, 4.36, 17.62], [-6.54, 2.18, 17.62], [0.0, 6.54, 19.16], [0.0, 2.18, 19.16], [-6.54, 2.18, 20.71], [0.0, 4.36, 20.71], [-2.18, 2.18, 20.71], [0.0, 0.0, 20.71], [-2.18, 4.36, 22.25], [-6.54, 4.36, 22.25], [0.0, 0.0, 23.79], [-2.18, 2.18, 23.79], [0.0, 4.36, 23.79], [-6.54, 2.18, 23.79], [0.0, 6.54, 25.33], [0.0, 2.18, 25.33], [-6.55, 2.17, 26.84], [-8.72, 4.37, 26.91], [-6.53, 6.53, 26.85], [-0.0, 8.71, 26.9], [-2.18, 4.38, 28.43], [-6.53, 4.32, 28.41], [0.02, 8.62, 30.02], [-2.18, 2.2, 29.91], [-0.03, 4.45, 30.08], [-6.56, 2.14, 29.91], [-0.01, 2.15, 31.42], [-4.36, 2.19, 7.2], [-1.97, 6.55, 8.54], [-4.36, 8.52, 8.19], [-6.74, 6.55, 8.54], [-4.36, 4.57, 8.18], [-6.54, 0.01, 9.94], [-2.18, 0.01, 9.94], [-4.36, 4.36, 11.4], [-6.54, 6.55, 11.51], [-4.36, 0.01, 11.4], [-6.55, 2.18, 11.51], [-4.36, 2.18, 13.0], [-4.36, 6.54, 13.0], [-2.18, 6.54, 14.54], [-4.36, 0.0, 14.54], [-6.54, 6.54, 14.54], [-4.36, 4.36, 14.54], [-6.54, 0.0, 16.08], [-2.18, 0.0, 16.08], [-4.36, 4.36, 17.62], [-6.54, 6.54, 17.62], [-4.36, 0.0, 17.62], [-2.18, 6.54, 17.62], [-4.36, 2.18, 19.16], [-4.36, 6.54, 19.16], [-2.18, 6.54, 20.71], [-4.36, 0.0, 20.71], [-6.54, 6.54, 20.71], [-4.36, 4.36, 20.71], [-6.54, 0.0, 22.25], [-2.18, 0.0, 22.25], [-4.36, 4.36, 23.79], [-6.54, 6.54, 23.79], [-4.36, 0.0, 23.79], [-2.18, 6.54, 23.79], [-4.36, 2.18, 25.33], [-4.36, 6.54, 25.33], [-2.19, 6.54, 26.86], [-4.36, 0.01, 26.88], [-2.17, 2.18, 26.84], [-4.36, 4.35, 26.88], [-6.55, 8.68, 28.42], [-2.19, 0.01, 28.41], [-4.35, 4.29, 29.96], [-6.52, 6.48, 29.94], [-4.39, 8.75, 29.97], [-2.21, 6.58, 29.95], [-4.36, 6.49, 31.47], [-6.12, 1.2, 43.23], [-7.0, 7.31, 42.71], [-4.38, 2.08, 40.49], [-5.25, 8.18, 39.41], [-6.1, 1.2, 37.23], [-6.99, 7.3, 36.17], [-4.36, 2.09, 34.09], [-5.26, 8.35, 32.86], [-4.38, 6.44, 43.23], [-5.25, 3.82, 42.71], [-2.63, 7.31, 40.49], [-3.51, 4.69, 39.41], [-4.38, 6.44, 37.23], [-5.27, 3.85, 36.19], [-2.7, 7.24, 33.95], [-3.5, 4.58, 32.85], [-2.63, 2.95, 43.23], [-3.51, 0.33, 42.71], [-0.89, 3.82, 40.49], [-1.76, 1.21, 39.41], [-2.65, 2.95, 37.23], [-3.48, 0.31, 36.19], [-0.89, 3.79, 34.03], [-1.7, 1.14, 33.01], [-0.89, 8.18, 43.23], [-1.76, 5.57, 42.71], [-7.87, 0.33, 40.49], [-0.02, 6.44, 39.41], [-0.87, 8.18, 37.25], [-1.77, 5.57, 36.17], [-7.87, 0.36, 34.03], [-0.0, 6.41, 32.87], [-7.87, 4.69, 43.23], [-0.02, 2.08, 42.71], [-6.12, 5.57, 40.49], [-6.99, 2.95, 39.41], [-7.89, 4.7, 37.26], [-0.02, 2.07, 36.23], [-6.04, 5.65, 33.96], [-7.04, 3.03, 33.06]], "largest_force_eV_per_A": 0.037}, "notes_on_the_results": {"warnings": ["Alone, the slab of ZrCoBi has states deep in its gap, as a face that isn't fully reconstructed does. Its bare levels, the dipole and the work may therefore be far from a real surface's, and so may the line-up where the crystals hardly bond."]}, "run_times": ["structure search with the learned potential PET-MAD and D3 (136 atoms): 123 s on 16 vCPUs (Intel Xeon).", "r²SCAN+rVV10 potentials and edges of a bulk crystal in our DFT code (3 atoms): 6 s on 16 vCPUs (AMD EPYC).", "HSE06 band edges of a bulk crystal in our DFT code (3 atoms): 12 s on 16 vCPUs (Intel Xeon).", "r²SCAN+rVV10 relaxation of a slab in our DFT code, 3 runs (40 to 136 atoms): 50 to 414 s each on 16 vCPUs (AMD EPYC).", "r²SCAN+rVV10 single point of a slab in our DFT code (136 atoms): 337 s on 60 vCPUs (Intel Xeon).", "r²SCAN+rVV10 single point of a slab in our DFT code, 2 runs (40 to 96 atoms): 37 to 406 s each on 16 vCPUs (AMD EPYC, Intel Xeon)."]}